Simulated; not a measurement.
{"formula": "BaCuCmTe3", "space_group": "Cmcm", "property": "magnetic ordering temperature, exchange couplings and magnons", "method": {"name": "r²SCAN+rVV10 fit to collinear orders' energies, with a classical Monte Carlo", "program": "The DFT code and UppASD 6.0.2", "known_error": "Our tests had too few crystals with such spins to give its error."}, "notes": ["These values belong to the calculated collinear order, which may well not be the real one, and another order would have others.", "The couplings are from the energies of collinear orders, with the relaxed crystal held. 12 runs were made, in cells of up to 24 atoms. The k-meshes have 32 to 81 points.", "The Curie–Weiss temperature is much rougher than an ordering temperature, and can have the wrong sign where couplings compete.", "With the same couplings, quantum spins S would have mean-field and Curie–Weiss temperatures (S + 1)/S times as large as these classical ones.", "The remaining notes are on the crystal's structure and ground state.", "Nearly all the compounds of Cm from which the hull is built are copies of like elements' compounds, so a missing competing phase is likelier than usual.", "Without spin–orbit coupling, a narrow gap in r²SCAN+rVV10 of a compound of Sb, Te, Hg or Tl can be too wide as well as too narrow.", "With spin–orbit coupling a gap in r²SCAN+rVV10 is usually too narrow, so it needn't be nearer the real one than the gap without.", "r²SCAN+rVV10 can choose the wrong magnetic order, or give one to a crystal that really has none."], "caution": "Some of these results are doubtful; see the notes after them.", "values": {"neel_temperature_K": null}, "structure": {"cell": {"a": 4.446, "b": 14.802, "c": 11.515}, "sites": [["Ba", "4c", 0, 0.2516, 0.25], ["Cu", "4c", 0, 0.5335, 0.25], ["Cm", "4a", 0, 0, 0], ["Te", "4c", 0, 0.9305, 0.25], ["Te", "8f", 0, 0.361, 0.5649]], "relaxed_in": "r²SCAN+rVV10", "starting_structure": "a guess, made by putting other elements into another crystal's structure, with its cell estimated from like compounds, by learned potentials and a fit to DFT's volumes"}, "ground_state": {"method": "r²SCAN+rVV10", "program": "dft", "energy_above_hull_meV_per_atom": 0, "magnetic_order": "antiferromagnetic"}, "notes_on_the_results": {"notes": ["Because of the f moments of Cm, none of the figures below is given as a value.", "They are fitted to E = −Σ J e·e over pairs of unit vectors, so a positive J favours parallel spins. There are 4 couplings, out to 7.7 Å, which take in those of longer bonds. Of the couplings, 1 is too small to tell from none, and taken as none. The model lacks a coupling between spins two steps apart along a row of neighbours, at 8.9 Å, which no order in a merely doubled cell can show. The fit misses the energies by 0.06 meV per spin, where those energies span 2.3 meV per spin. So large a misfit could hide weak couplings that matter, so the results are rough. The spins are Cm 7.0 μB, by the orders' net moments. Spin–orbit coupling is left out, and the functional describes the f moments of Cm badly, so what follows may be far from the truth. One of the orders lies 0.38 meV per spin below the calculated order.", "The chief couplings in meV, each with the first atom's number of such neighbours and how their spins lie: Cm–Cm −0.35 (2 at 4.45 Å, parallel), −0.77 (2 at 5.76 Å, opposed), −0.07 (4 at 7.27 Å, opposed).", "All of one atom's couplings add up to: Cm +1.09 meV. In such a sum each counts as positive where it favours this order. In the model, parallel spins lie 1.8 meV per spin above this order, with the structure held.", "Cooled in UppASD, the model ends in a spiral or canted state, 0.45 meV per spin below this order. That gain is 45.2% of the cooled state's energy. In that state the Cm–Cm pairs at 4.45 Å that are parallel in this order have a mean cosine of −1.00, and the Cm–Cm pairs at 7.27 Å that are opposed in this order have a mean cosine of +1.00.", "In a classical Monte Carlo (UppASD) the cooled state orders at 2.6 K, against 7.7 K in mean field. That state isn't the collinear order that was calculated. In one direction its order has next to no stiffness, since its layers or chains are hardly coupled or since couplings cancel, and a lone layer or chain of such spins never quite orders. So the Monte Carlo's figure is only an estimate: the temperature at which the order spreads across the finite sample that was simulated, or across one of its layers. Whether and where the real crystal orders would depend on its anisotropy and on quantum fluctuations, which are left out. The Curie–Weiss temperature is −9.7 K for these classical spins."]}, "run_times": {"this_property": ["r²SCAN+rVV10 single point, 12 runs (spin-polarised): from 62 s (12 atoms, 81 k-points) to 4.5 min (24 atoms, 32 k-points) on 16 vCPUs, summing to 26 min.", "UppASD, classical Heisenberg Monte Carlo temperature scan with the model's ground state (2 spins and 8 couplings per cell, supercells of some thousands of spins): 87 s on 16 vCPUs (AMD EPYC).", "Together these used 7.3 vCPU-hours."]}}